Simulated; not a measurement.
{"formula": "Sc2TeS", "space_group": "P6_3/mmc", "property": "Bader charges", "method": {"name": "r²SCAN, with Bader's analysis of the density", "program": "our DFT code", "known_error": "In our tests on over 100 crystals, our DFT code's and VASP's mean charges of an element differed by 0.01 e in the median, and by about 0.3 e at most, in perchlorates, where our DFT code's match a calculation with all the electrons."}, "notes": ["A Bader charge is not an oxidation state: in a salt it's usually smaller, and in an alloy it also counts how the atoms share the space.", "Our own script averages the atoms' charges, and gives any maximum of the density on a bond between two like atoms of a non-metal or metalloid to those atoms.", "Electrons between the atoms, as in an electride, count as an atom's unless the density has a maximum there.", "The values leave out spin–orbit coupling."], "caution": "The crystal's structure or ground state is in some doubt; see the notes after the results.", "structure": {"cell": {"a": 3.851, "c": 13.104}, "sites": [["Sc", "4f", "1/3", "2/3", 0.6012], ["Te", "2c", "1/3", "2/3", 0.25], ["S", "2a", 0, 0, 0]], "relaxed_in": "r²SCAN", "starting_structure": "a guess, made by putting other elements into another crystal's structure, and relaxing or resizing it with learned potentials"}, "values": {"mean_charges_e": {"Sc": 1.55, "Te": -1.34, "S": -1.77}, "mean_basin_volumes_Å3": {"Sc": 11.5, "Te": 35.2, "S": 25.9}}, "ground_state": {"method": "r²SCAN", "program": "our DFT code", "energy_above_hull_meV_per_atom": 0, "magnetic_order": "none"}, "notes_on_the_results": {"notes": ["The remaining notes are on the crystal's structure and ground state.", "Learned potentials relaxed some other structures of this formula and put them higher, and DFT didn't calculate them, so one may still be lower."]}, "run_times": {"this_property": ["Our DFT code, r²SCAN single point with Bader charges (8 atoms, 676 k-points): 14 s on 4 vCPUs (AMD EPYC)."]}}